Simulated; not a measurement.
{"material": "Cmce Ga(100) on P4₂/mnm ZnF₂(100)", "family": "metals on semiconductors and insulators", "design": {"substrate": "ZnF2", "film": "Ga", "fit": 1}, "method": "One abrupt interface between two stoichiometric slabs in vacuum, at 0 K, with the film strained to the substrate. Indices are on the axes of each space group's standard setting. Each crystal was relaxed beforehand in r²SCAN+rVV10 in VASP. The learned potential PET-MAD ranked its faces and endings, and with D3 chose the arrangement, and but for magnetic metals and some other magnets set the film's thinning and inner displacements and each slab's far face, which DFT holds as they are. r²SCAN+rVV10 in our DFT code (PAW, 480 eV, dipole correction) relaxed up to 6 Å on each side of the interface, and the same atoms of each slab alone, for up to three pairs of endings. The values are those of the pair with the highest work of separation less the cost of its two cuts, which is the potential's less what the bare slabs gain in DFT. Band edges are those of the unstrained bulk crystals in HSE06, plus any spin–orbit shift from r²SCAN in VASP, lined up by the atoms' potentials in each slab's middle, and followed to the interface along any field there.", "check_against_measurements": {"summary": "The barriers were compared with published measurements on 249 pairs, whatever face was measured and with a pair's two barriers related by its measured gap, and were 0.45 eV off for electrons and 0.53 for holes (root mean square), with the largest misses on wide gaps. Their differences between two substrates under one metal beat predicting none, though for electrons only narrowly without the gaps of over 5 eV, but those between two metals on one substrate didn't: they were 0.44 eV off against 0.38, though 70% of those measured at 0.2 eV or more had the right sign. The works were compared with those of 62 pairs, mostly from liquid drops on ceramics or glass and then raised by 28% (the median by which the solid metals' calculated surface energies exceed their liquids' measured surface tensions), and were 0.76 J/m² too high on average, most of all on nitrides, SiC and diamond, and their differences were worse than predicting none (1.04 against 0.54 J/m²). The dipole is unchecked. Where two metals' barriers were calculated to differ by 0.65 eV or more, the measured difference was typically a third of that, so a ranking of metals is the calculation's, and may not hold in real contacts. The 25 electron barriers that were calculated at 0.6 eV or less, with 1.5 eV or more for holes, were 0.5 eV too low on average. About a fifth of the library was added after this comparison: most of its magnets, ordered alloys and semimetals, every crystal of over 24 atoms, and those with Pr, Nd or a noble gas. Eleven electron barriers with those metals, seven of them Cr's, were then 0.77 eV off, or 0.43 without Cr on BN, which was 2.2 eV too low. Three more were stopped unfinished.", "properties": {"electron barrier": {"bar": "missed, with an error in a change of substrate of 0.63 eV, against a bar of 0.40 and 1.31 for predicting no change", "least_change_taken_as_resolved": "0.65 eV"}, "hole barrier": {"bar": "missed, with an error in a change of substrate of 0.80 eV, against a bar of 0.40 and 1.71 for predicting no change", "least_change_taken_as_resolved": "0.8 eV"}}, "failed": {"a barrier's change between two metals on one substrate": "an error of 0.44 eV, against a bar of 0.40 and 0.38 for predicting no change", "work of separation": "an error in a change of 1.04 J/m², against a bar of 0.45 and 0.54 for predicting no change"}}, "known_limit": "Against measurements of liquid metals on crystals with a gap, this method's works of separation did worse than predicting no change. They are those of ideal, clean faces, and can be many times the measured ones, above all on diamond, SiC and nitrides.", "warnings": ["Nothing tests how far the two crystals would react in time, or whether this interface could be grown. Other faces, endings or oxygen contents can give very different values."], "substrate": {"formula": "ZnF2", "space_group": "P4_2/mnm", "lattice_lengths_A": [4.683, 4.683, 3.132], "face": "(100)", "cells_in_the_ending": 1, "outer_planes_before_relaxing": "F, Zn at 0.9 Å, F at 1.8 Å, F at 2.3 Å", "on_the_relaxed_bare_face": "each element's outermost atom lies at a depth of 0.0 Å for F and 1.0 Å for Zn", "hse06_gap_eV": 6.15, "r2scan_rvv10_gap_without_spin_orbit_coupling_eV": 4.2, "spin_orbit_coupling_included": true, "bare_ionisation_energy_eV": 10.45, "bare_electron_affinity_eV": 4.29}, "film": {"formula": "Ga", "space_group": "Cmce", "lattice_lengths_A": [4.465, 7.564, 4.483], "face": "(100)", "cells_in_the_ending": 1, "outer_planes_before_relaxing": "Ga₄, Ga₄ at 2.2 Å", "note": "The lattice lengths are the unstrained crystal's, and the bare levels the strained film's.", "bare_work_function_eV": 4.6}, "fit": "2 cells of Ga(100) on 5 of ZnF₂(100), with [001] along [010], in 73.3 Å² and 168 atoms; the film is strained by +4.5% and +3.5% in the plane and −6.0% along its normal", "values": {"electron_barrier_eV": 0.64, "hole_barrier_eV": 5.51, "work_of_separation_J_per_m2": 0.27, "shortest_distance_across_A": 2.46, "interface_dipole_eV": -0.33}, "standard_errors": {}, "definitions": {"electron_barrier_eV": "The substrate's conduction edge less the Fermi level.", "hole_barrier_eV": "The Fermi level less the substrate's valence edge.", "work_of_separation_J_per_m2": "The energy to part the interface into two relaxed slabs, with the film still strained.", "shortest_distance_across_A": "The shortest distance between an atom of the substrate and one of the film.", "interface_dipole_eV": "How far joining raises the film's levels against the substrate's, from where a common vacuum level puts them."}, "search": ["the learned potential PET-MAD, with D3's dispersion, relaxed 32 placings, and has a work of separation of 0.49 J/m² for this one", "ZnF₂ ends, before relaxing and in one cell of its face, in F, Zn at 0.9 Å, F at 1.8 Å, F at 2.3 Å", "Ga ends, before relaxing and in one cell of its face, in Ga₄, Ga₄ at 2.2 Å"], "other_endings": [], "bonding": "shortest distance across 2.46 Å (Ga–F, the film's atom first); contacts within 1.17 times their covalent radii and 0.7 Å of both atoms' shortest: none", "structure": {"cell_A": [[0.0, 4.683, 0.0], [-15.66, 0.0, 0.0], [0.0, 0.0, 44.8]], "symbols": "F Zn F F Zn F F Zn F F Zn F F Zn F F Zn F F Zn F F Zn F F Zn F F Zn F F Zn F F Zn F F Zn F F Zn F F Zn F F Zn F F Zn F F Zn F F Zn F F Zn F F Zn F F Zn F F Zn F F Zn F F Zn F F Zn F F Zn F F Zn F F Zn F F Zn F F Zn F F Zn F F Zn F F Zn F F Zn F F Zn F F Zn F F Zn F F Zn F F Zn F Ga Ga Ga Ga Ga Ga Ga Ga Ga Ga Ga Ga Ga Ga Ga Ga Ga Ga Ga Ga Ga Ga Ga Ga Ga Ga Ga Ga Ga Ga Ga Ga Ga Ga Ga Ga Ga Ga Ga Ga Ga Ga Ga Ga Ga Ga Ga Ga", "substrate_atoms": 120, "positions_from_the_learned_potential_A": [[-12.53, 1.72, 6.6], [-10.96, 2.31, 7.57], [-12.53, 3.37, 8.45], [-10.96, 0.97, 9.06], [-12.53, 0.01, 9.94], [-10.96, 3.75, 10.85], [-12.53, 1.41, 11.38], [-10.96, 2.34, 12.29], [-12.53, 3.26, 13.21], [-10.96, 0.92, 13.71], [-12.53, 0.0, 14.63], [-10.96, 3.76, 15.55], [-12.53, 1.42, 16.05], [-10.96, 2.34, 16.97], [-12.53, 3.26, 17.89], [-10.96, 0.92, 18.39], [-12.53, 0.0, 19.31], [-10.97, 3.77, 20.28], [-12.52, 1.37, 20.82], [-10.96, 2.35, 21.64], [-12.56, 3.29, 22.62], [-10.97, 1.08, 23.22], [-12.5, 4.66, 24.01], [-10.97, 4.0, 25.0], [-9.4, 1.72, 6.6], [-7.83, 2.31, 7.57], [-9.4, 3.37, 8.45], [-7.83, 0.97, 9.06], [-9.39, 0.01, 9.94], [-7.83, 3.75, 10.85], [-9.4, 1.41, 11.38], [-7.83, 2.34, 12.29], [-9.4, 3.26, 13.21], [-7.83, 0.92, 13.71], [-9.4, 0.0, 14.63], [-7.83, 3.76, 15.55], [-9.4, 1.42, 16.05], [-7.83, 2.34, 16.97], [-9.4, 3.26, 17.89], [-7.83, 0.92, 18.39], [-9.4, 0.0, 19.31], [-7.83, 3.77, 20.27], [-9.4, 1.37, 20.82], [-7.83, 2.35, 21.64], [-9.4, 3.31, 22.57], [-7.83, 1.07, 23.22], [-9.41, 4.68, 23.98], [-7.84, 4.01, 24.99], [-6.27, 1.72, 6.6], [-4.7, 2.31, 7.57], [-6.27, 3.37, 8.45], [-4.7, 0.97, 9.06], [-6.26, 0.01, 9.94], [-4.7, 3.75, 10.85], [-6.26, 1.41, 11.38], [-4.7, 2.34, 12.29], [-6.26, 3.26, 13.21], [-4.7, 0.92, 13.71], [-6.26, 0.0, 14.63], [-4.7, 3.76, 15.55], [-6.26, 1.42, 16.05], [-4.7, 2.34, 16.97], [-6.26, 3.26, 17.89], [-4.7, 0.92, 18.39], [-6.26, 0.0, 19.31], [-4.69, 3.77, 20.27], [-6.26, 1.37, 20.82], [-4.7, 2.34, 21.63], [-6.26, 3.29, 22.6], [-4.7, 1.05, 23.19], [-6.27, 0.01, 23.97], [-4.7, 4.1, 25.06], [-3.14, 1.72, 6.6], [-1.57, 2.31, 7.57], [-3.13, 3.37, 8.45], [-1.56, 0.97, 9.06], [-3.13, 0.01, 9.94], [-1.56, 3.75, 10.85], [-3.13, 1.41, 11.38], [-1.57, 2.34, 12.29], [-3.13, 3.26, 13.21], [-1.57, 0.92, 13.71], [-3.13, 0.0, 14.63], [-1.57, 3.76, 15.55], [-3.13, 1.42, 16.05], [-1.57, 2.34, 16.97], [-3.13, 3.26, 17.89], [-1.57, 0.92, 18.39], [-3.13, 0.0, 19.31], [-1.56, 3.77, 20.28], [-3.13, 1.37, 20.82], [-1.57, 2.34, 21.64], [-3.13, 3.28, 22.6], [-1.57, 1.06, 23.24], [-3.14, 4.67, 23.99], [-1.52, 3.95, 24.96], [-0.0, 1.72, 6.6], [-14.1, 2.31, 7.57], [-0.0, 3.37, 8.45], [-14.09, 0.97, 9.06], [-15.66, 0.01, 9.94], [-14.09, 3.75, 10.85], [-0.0, 1.41, 11.38], [-14.09, 2.34, 12.29], [0.0, 3.26, 13.21], [-14.09, 0.92, 13.71], [0.0, 0.0, 14.63], [-14.09, 3.76, 15.55], [0.0, 1.42, 16.05], [-14.09, 2.34, 16.97], [0.0, 3.26, 17.89], [-14.09, 0.92, 18.39], [0.0, 0.0, 19.31], [-14.1, 3.77, 20.27], [-0.0, 1.36, 20.84], [-14.08, 2.34, 21.62], [-15.64, 3.26, 22.62], [-14.07, 1.02, 23.21], [-15.64, 0.01, 23.95], [-14.1, 4.16, 25.16], [-2.38, 2.88, 38.2], [-12.81, 3.33, 38.2], [-1.06, 0.54, 38.2], [-14.12, 0.98, 38.2], [-14.23, 2.66, 36.0], [-0.95, 3.53, 36.01], [-12.7, 0.33, 36.01], [-2.48, 1.18, 36.01], [-2.47, 2.74, 33.87], [-12.71, 3.44, 33.87], [-0.97, 0.42, 33.86], [-14.21, 1.08, 33.87], [-14.19, 2.67, 31.71], [-0.94, 3.43, 31.74], [-12.71, 0.37, 31.73], [-2.44, 1.07, 31.77], [-2.45, 2.71, 29.67], [-12.71, 3.42, 29.59], [-0.97, 0.38, 29.56], [-14.15, 0.97, 29.52], [-14.35, 3.22, 27.32], [-1.25, 3.51, 27.27], [-12.41, 1.55, 27.58], [-2.4, 1.21, 27.47], [-10.21, 2.88, 38.2], [-4.97, 3.33, 38.2], [-8.89, 0.54, 38.2], [-6.29, 0.98, 38.2], [-6.4, 2.66, 36.0], [-8.78, 3.53, 36.01], [-4.87, 0.33, 36.01], [-10.31, 1.18, 36.01], [-10.3, 2.74, 33.87], [-4.88, 3.44, 33.87], [-8.8, 0.42, 33.86], [-6.38, 1.08, 33.87], [-6.38, 2.81, 31.77], [-8.83, 3.45, 31.71], [-4.89, 0.46, 31.74], [-10.3, 1.12, 31.74], [-10.26, 2.68, 29.49], [-4.85, 3.53, 29.58], [-8.83, 0.4, 29.59], [-6.41, 1.2, 29.69], [-6.26, 2.8, 27.48], [-8.68, 3.6, 27.31], [-4.9, 0.6, 27.46], [-9.85, 1.29, 27.23]], "relaxed_positions_A": [[-12.53, 1.72, 6.6], [-10.96, 2.31, 7.57], [-12.53, 3.37, 8.45], [-10.96, 0.97, 9.06], [-12.53, 0.01, 9.94], [-10.96, 3.75, 10.85], [-12.53, 1.41, 11.38], [-10.96, 2.34, 12.29], [-12.53, 3.26, 13.21], [-10.96, 0.92, 13.71], [-12.53, 0.0, 14.63], [-10.96, 3.76, 15.55], [-12.53, 1.42, 16.05], [-10.96, 2.34, 16.97], [-12.53, 3.26, 17.89], [-10.96, 0.92, 18.39], [-12.53, 0.0, 19.31], [-10.96, 3.74, 20.21], [-12.5, 1.38, 20.78], [-10.95, 2.37, 21.7], [-12.56, 3.36, 22.51], [-10.97, 1.09, 23.25], [-12.53, 4.67, 24.01], [-11.03, 3.83, 24.88], [-9.4, 1.72, 6.6], [-7.83, 2.31, 7.57], [-9.4, 3.37, 8.45], [-7.83, 0.97, 9.06], [-9.39, 0.01, 9.94], [-7.83, 3.75, 10.85], [-9.4, 1.41, 11.38], [-7.83, 2.34, 12.29], [-9.4, 3.26, 13.21], [-7.83, 0.92, 13.71], [-9.4, 0.0, 14.63], [-7.83, 3.76, 15.55], [-9.4, 1.42, 16.05], [-7.83, 2.34, 16.97], [-9.4, 3.26, 17.89], [-7.83, 0.92, 18.39], [-9.4, 0.0, 19.31], [-7.83, 3.73, 20.21], [-9.4, 1.39, 20.79], [-7.84, 2.37, 21.69], [-9.4, 3.39, 22.53], [-7.83, 1.1, 23.25], [-9.42, 4.66, 24.12], [-7.79, 3.85, 24.83], [-6.27, 1.72, 6.6], [-4.7, 2.31, 7.57], [-6.27, 3.37, 8.45], [-4.7, 0.97, 9.06], [-6.26, 0.01, 9.94], [-4.7, 3.75, 10.85], [-6.26, 1.41, 11.38], [-4.7, 2.34, 12.29], [-6.26, 3.26, 13.21], [-4.7, 0.92, 13.71], [-6.26, 0.0, 14.63], [-4.7, 3.76, 15.55], [-6.26, 1.42, 16.05], [-4.7, 2.34, 16.97], [-6.26, 3.26, 17.89], [-4.7, 0.92, 18.39], [-6.26, 0.0, 19.31], [-4.69, 3.73, 20.19], [-6.27, 1.38, 20.79], [-4.7, 2.35, 21.64], [-6.25, 3.37, 22.47], [-4.68, 1.09, 23.2], [-6.25, -0.0, 23.97], [-4.69, 3.96, 24.91], [-3.14, 1.72, 6.6], [-1.57, 2.31, 7.57], [-3.13, 3.37, 8.45], [-1.56, 0.97, 9.06], [-3.13, 0.01, 9.94], [-1.56, 3.75, 10.85], [-3.13, 1.41, 11.38], [-1.57, 2.34, 12.29], [-3.13, 3.26, 13.21], [-1.57, 0.92, 13.71], [-3.13, 0.0, 14.63], [-1.57, 3.76, 15.55], [-3.13, 1.42, 16.05], [-1.57, 2.34, 16.97], [-3.13, 3.26, 17.89], [-1.57, 0.92, 18.39], [-3.13, 0.0, 19.31], [-1.56, 3.73, 20.2], [-3.12, 1.38, 20.78], [-1.57, 2.36, 21.67], [-3.13, 3.37, 22.48], [-1.56, 1.1, 23.24], [-3.12, 4.64, 24.01], [-1.51, 3.8, 24.78], [-0.0, 1.72, 6.6], [-14.1, 2.31, 7.57], [-0.0, 3.37, 8.45], [-14.09, 0.97, 9.06], [-15.66, 0.01, 9.94], [-14.09, 3.75, 10.85], [-0.0, 1.41, 11.38], [-14.09, 2.34, 12.29], [0.0, 3.26, 13.21], [-14.09, 0.92, 13.71], [0.0, 0.0, 14.63], [-14.09, 3.76, 15.55], [0.0, 1.42, 16.05], [-14.09, 2.34, 16.97], [0.0, 3.26, 17.89], [-14.09, 0.92, 18.39], [0.0, 0.0, 19.31], [-14.09, 3.73, 20.19], [-0.01, 1.37, 20.79], [-14.08, 2.34, 21.62], [-15.63, 3.35, 22.48], [-14.08, 1.07, 23.17], [-15.64, -0.0, 23.95], [-14.12, 4.13, 25.05], [-2.37, 2.85, 38.08], [-12.8, 3.3, 38.08], [-1.05, 0.52, 38.08], [-14.11, 0.95, 38.09], [-14.22, 2.64, 35.89], [-0.95, 3.5, 35.89], [-12.69, 0.3, 35.89], [-2.47, 1.15, 35.89], [-2.46, 2.72, 33.75], [-12.7, 3.42, 33.75], [-0.96, 0.4, 33.74], [-14.2, 1.05, 33.75], [-14.21, 2.62, 31.6], [-0.94, 3.44, 31.64], [-12.68, 0.34, 31.65], [-2.44, 1.09, 31.68], [-2.5, 2.63, 29.57], [-12.68, 3.42, 29.53], [-1.03, 0.29, 29.49], [-14.23, 0.92, 29.45], [-14.43, 3.09, 27.43], [-1.3, 3.45, 27.21], [-12.37, 1.51, 27.47], [-2.44, 1.12, 27.33], [-10.2, 2.85, 38.08], [-4.97, 3.3, 38.08], [-8.88, 0.52, 38.08], [-6.28, 0.95, 38.09], [-6.39, 2.64, 35.89], [-8.78, 3.5, 35.89], [-4.86, 0.3, 35.89], [-10.3, 1.15, 35.89], [-10.29, 2.72, 33.75], [-4.87, 3.42, 33.75], [-8.79, 0.4, 33.74], [-6.37, 1.05, 33.75], [-6.4, 2.78, 31.69], [-8.83, 3.48, 31.63], [-4.86, 0.43, 31.65], [-10.28, 1.15, 31.62], [-10.25, 2.62, 29.39], [-4.84, 3.57, 29.55], [-8.8, 0.32, 29.5], [-6.44, 1.24, 29.62], [-6.26, 2.84, 27.42], [-8.7, 3.51, 27.26], [-4.94, 0.59, 27.42], [-9.83, 1.19, 27.06]], "largest_force_eV_per_A": 0.045}, "run_times": ["structure search with the learned potential PET-MAD and D3 (168 atoms): 387 s on 16 vCPUs (AMD EPYC).", "r²SCAN+rVV10 potentials and edges of a bulk crystal in our DFT code (6 atoms): 5 s on 16 vCPUs (AMD EPYC).", "HSE06 band edges of a bulk crystal in our DFT code (6 atoms): 7 s on 16 vCPUs (AMD EPYC).", "r²SCAN+rVV10 relaxation of a slab in our DFT code, 3 runs (48 to 168 atoms): 93 to 1,247 s each on 16 vCPUs (Intel Xeon).", "r²SCAN+rVV10 single point of a slab in our DFT code (168 atoms): 151 s on 60 vCPUs (AMD EPYC).", "r²SCAN+rVV10 single point of a slab in our DFT code, 2 runs (48 to 120 atoms): 45 to 127 s each on 16 vCPUs (Intel Xeon)."]}